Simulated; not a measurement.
{"series": "Bi in place of Mo at the dislocations of Mo", "what_changes": "the dislocation", "about": "These values are gathered from the members' own records, and the series may have further members that aren't given here. A pair of members is compared in the methods that have both. The methods disagree on it if two put it in opposite orders, each by more than any stated margin, and it's otherwise too close to tell if one is within that margin. Signs are counted likewise. A percentage is null where the mean size is within the margin. Agreement between methods doesn't show that they're right.", "quantities": [{"quantity": "the binding energy at the best place found, in eV (positive for attraction)", "methods_and_checks": ["Plane-wave PAW DFT, on periodic arrays of dislocations 1 to 4 nm apart. PBEsol relaxed the structures, or RPBE those of Fe, Co and Ni, and the other methods are single points. This kind of calculation narrowly missed its check against measurements. r²SCAN gave 9 of 13 bindings within a factor of 1.5 (median error 18%), while H in Al, N in Fe, O in Ta and Ag in Al were 36 to 70% too weak. Differences between like cases had 13 of 16 signs right, but a median error of 53%, where 50% was allowed. That covers only the hosts Al, Fe, Ni, Cu, Ag, Ta and W."], "members": [{"member": "1/2⟨111⟩ edge dislocation", "PBEsol": 1.77, "r²SCAN": 1.85, "RPBE": 1.79}, {"member": "1/2⟨111⟩ screw dislocation", "PBEsol": 0.85, "r²SCAN": 0.87, "RPBE": 0.84}, {"member": "1/2⟨111⟩ 71° mixed dislocation", "PBEsol": 1.5, "r²SCAN": 1.53, "RPBE": 1.5}, {"member": "⟨100⟩ edge dislocation", "PBEsol": 2.39, "r²SCAN": 2.39, "RPBE": 2.35}], "agreement": {"margin": 0.03, "all methods": {"on_each_member's_sign": {"agree": 4, "disagree": 0}, "on_each_pair's_order": {"agree": 6, "disagree": 0}}, "r²SCAN against PBEsol": {"on_each_member's_sign": {"agree": 4, "disagree": 0}, "on_each_pair's_order": {"agree": 6, "disagree": 0}, "mean_difference": 0.0325, "mean_absolute_difference_as_percent_of_the_mean_size": 2.0, "mean_absolute_difference_in_changes_between_members_as_percent_of_their_mean_size": 5.1}, "RPBE against PBEsol": {"on_each_member's_sign": {"agree": 4, "disagree": 0}, "on_each_pair's_order": {"agree": 6, "disagree": 0}, "mean_difference": -0.0075, "mean_absolute_difference_as_percent_of_the_mean_size": 1.1, "mean_absolute_difference_in_changes_between_members_as_percent_of_their_mean_size": 3.9}}}]}